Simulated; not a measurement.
{"step": "NiCl* → Ni* + Cl*", "face": "δ-Ni₂Si(100)", "method": "r²SCAN+rVV10 single points in two plane-wave PAW programs, our DFT code and VASP 6.6.1 (at 600 eV, mostly on its GW or hard potentials, with real-space projectors and from a rough start in RPBE), on a saddle and the minima on its two sides, as rev-vdW-DF2 made them from a learned potential's path. They share the slab of 72 atoms, the k-mesh and the smearing. Both values are without spin, so that they can be compared. rev-vdW-DF2 found no moment at the saddle, though r²SCAN may have a lower, magnetic state. The minima needn't be the lowest states of the reactants and products, and a star marks what is adsorbed. This tests the programs, and says nothing of the functional's own error.", "bonded": {"before": "Ni to 2 Ni and 2 Si; Cl to 2 Ni", "top": "Ni to 4 Ni and 3 Si; Cl to 2 Ni", "after": "Ni to 4 Ni and 3 Si; Cl to 2 Ni"}, "top_above_the_minimum_before_it_eV": {"our DFT code": 0.345, "VASP": 0.335, "difference": "0.010 eV, 2.9% of their mean size"}, "top_above_the_minimum_after_it_eV": {"our DFT code": 0.011, "VASP": 0.016, "difference": "0.005 eV, of values near zero"}, "run_times": ["r²SCAN+rVV10 single point on a slab in our DFT code, with a search for lower electronic states, 3 runs (74 atoms): 96 to 182 s each on 16 vCPUs (AMD EPYC)."]}